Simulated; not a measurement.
{"formula": "RbP7", "space_group": "Pbcm", "property": "effective masses", "method": {"name": "r²SCAN+rVV10 without spin–orbit coupling or phonons, as the bare bands' conductivity masses, averaged over each edge's carriers at 300 K", "program": "The DFT code and BoltzTraP2 26.3.1", "known_error": "In our tests against HSE06 with spin–orbit coupling, r²SCAN's mean masses were 8% off for the electrons of 12 semiconductors and 13% off for the holes of nine, which were mostly too light."}, "notes": ["A carrier's mass is the harmonic mean over directions.", "The distance to the next band is the least at one k-point, among the states within 0.1 eV of the edge.", "Coordinates of k are in the reciprocal axes of the conventional cell.", "The remaining notes are on the crystal's structure and ground state.", "The gap in r²SCAN+rVV10 is typically 20 to 30% too narrow, by our tests."], "structure": {"cell": {"a": 8.824, "b": 9.247, "c": 9.686}, "sites": [["Rb", "4c", 0.2072, 0.25, 0], ["P", "4d", 0.0782, 0.6883, 0.25], ["P", "4d", 0.2469, 0.5225, 0.25], ["P", "4d", 0.4464, 0.6561, 0.25], ["P", "8e", 0.1659, 0.6187, 0.6346], ["P", "8e", 0.4036, 0.6777, 0.5909]], "relaxed_in": "r²SCAN+rVV10", "starting_structure": "a guess, made by putting other elements into another crystal's structure, and relaxing or resizing it with learned potentials"}, "values": {"electron_mass_mₑ": 1.8, "electron_masses_by_direction_mₑ": {"along a": 1.2, "along b": 2.3, "along c": 2.4}, "electron_density_of_states_mass_mₑ": 2.5, "effective_density_of_conduction_states_at_300_K_per_cm3": 1e+20, "conduction_bottom_at": "near k = (0, 0, 0.22)", "distance_to_the_next_conduction_band_eV": 0.0, "hole_mass_mₑ": 0.85, "hole_masses_by_direction_mₑ": {"along c": 0.44, "along b": 1.3, "along a": 1.9}, "hole_density_of_states_mass_mₑ": 0.96, "effective_density_of_valence_states_at_300_K_per_cm3": 2.4e+19, "valence_top_at": "Γ", "distance_to_the_next_valence_band_eV": 0.19}, "ground_state": {"method": "r²SCAN+rVV10", "program": "dft", "energy_above_hull_meV_per_atom": 0, "magnetic_order": "none"}, "run_times": {"this_property": ["r²SCAN+rVV10 single point with band energies, 7 runs (32 atoms, 3×3×3 k-mesh): from 12 s (bands at 20 k-points) to 93 s (bands at 320 k-points) on 16 vCPUs (Intel Xeon), summing to 6.3 min.", "BoltzTraP2, band interpolation and Boltzmann transport (32 atoms, 8 bands, 441 irreducible k-points): 7 s on 4 vCPUs (AMD EPYC).", "Together these used 1.7 vCPU-hours."]}}